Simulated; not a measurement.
{"formula": "Mg4B6O13", "space_group": "I-43m", "property": "surface energy and band edges", "of": {"face": "(1 0 0)", "terminations": ["2 O, with B4O at 0.62 Å beneath it as cut", "4 O, with 2 Mg at 0.11 Å beneath it as cut"]}, "method": {"name": "r²SCAN on a slab", "program": "dft"}, "notes": ["The slab's two sides differ, so its energy and stress are their means, and any pair of numbers is in the order of the terminations.", "The slab is bare and stoichiometric. A learned potential (PET-OMat) chose its cut.", "The remaining notes are on the crystal's structure and ground state.", "The gap in r²SCAN is typically 20 to 30% too narrow, by our tests."], "caution": "Some of these results are doubtful; see the notes after them.", "structure": {"cell": {"a": 7.48}, "sites": [["Mg", "8c", 0.1552, 0.1552, 0.1552], ["B", "12d", 0.25, 0.5, 0], ["O", "2a", 0, 0, 0], ["O", "24g", 0.1408, 0.1408, 0.4164]], "relaxed_in": "r²SCAN", "starting_structure": "a guess, made by putting other elements into another crystal's structure, and relaxing or resizing it with learned potentials", "slab": {"atoms": 115, "thickness_A": 18.7, "surface_cell": {"a": 7.48, "b": 7.48, "gamma": 90.0}}}, "values": {"mean_surface_energy_J_per_m2": null, "ionisation_energy_eV": null, "electron_affinity_eV": null}, "ground_state": {"method": "r²SCAN", "program": "dft", "energy_above_hull_meV_per_atom": 19, "magnetic_order": "none"}, "notes_on_the_results": {"notes": ["As cut, the slab has an electric field inside, from a polar cut or from charge that passes between its sides, and it wasn't relaxed. Another termination of this face needn't have one. Such a field tilts a slab's levels, and makes its energy depend on its thickness. So its figures are unreliable, and none is given as a value.", "The cut breaks 7.1 B–O (1.47 Å) and 7.1 Mg–O (1.96 to 2.01 Å) bonds per nm², for the two new faces together."], "on_the_method": {"known_error": "None applies, since it gives no value."}}, "run_times": {"this_property": ["The learned potential PET-OMat, first guess at the structure, which DFT may not use (23 atoms): 14 s on 4 vCPUs (AMD EPYC).", "The learned potential PET-OMat, screening and relaxations of candidate slabs, 5 runs: from 89 s (at most 128 atoms, 1 face) to 6.8 min (at most 128 atoms, 5 faces) on 16 vCPUs, summing to 16 min.", "r²SCAN relaxation in a fixed cell, 4 runs (9 k-points, cell with vacuum): from 19 s (46 atoms, 7 steps) to 1.9 min (115 atoms, 8 steps) on 16 vCPUs, summing to 3.5 min.", "r²SCAN single point, 15 runs: from 16 s (69 atoms, 9 k-points, cell with vacuum) to 8.0 min (184 atoms, 40 k-points, cell with vacuum) on 16 vCPUs (AMD EPYC), summing to 34 min.", "r²SCAN single point, 5 runs: from 12 s (23 atoms, 64 k-points) to 55 s (23 atoms, 66 k-points) on 4 vCPUs, summing to 2.0 min.", "r²SCAN single point with band energies, 2 runs (cell with vacuum): 39 s (69 atoms, 16 k-points, bands at 20 k-points) and 83 s (115 atoms, 9 k-points, bands at 16 k-points) on 16 vCPUs (AMD EPYC).", "r²SCAN single point with band energies, 2 runs (23 atoms, bands at 1 k-point): 5 s (3×3×3 k-mesh) and 6 s (32 k-points) on 4 vCPUs (AMD EPYC).", "HSE06 single point with band energies (23 atoms, 3×3×3 k-mesh, bands at 1 k-point): 11 s on 16 vCPUs (AMD EPYC).", "HSE06 single point (46 atoms, 4 k-points, cell with vacuum): 27 s on 16 vCPUs (AMD EPYC).", "Together these used 15 vCPU-hours.", "These runs were for 6 cuts of its faces together."]}}